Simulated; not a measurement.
{"series": "Pairs of a vacancy of C with a defect on a site of C in 3C-SiC, at the charge -1", "what_changes": "the partner", "about": "These values are gathered from the members' own records, and the series may have further members that aren't given here. A pair of members is compared in the methods that have both. The methods disagree on it if two put it in opposite orders, each by more than any stated margin, and it's otherwise too close to tell if one is within that margin. Signs are counted likewise. A percentage is null where the mean size is within the margin. Agreement between methods doesn't show that they're right.", "quantities": [{"quantity": "the relaxation volume with the Fermi level tied to the valence band's edge, in Å³", "methods_and_checks": ["Plane-wave PAW DFT, from supercells' stresses, with each method on its own lattice. Against measurements, and as a share of their mean size, HSE06 missed the volumes of 12 dopants in Si, Ge, GaAs and diamond by 20% on average, the pressure shifts of 16 levels in Si, Ge, GaAs and InP by 19%, and the traceless dipoles of 6 defects in Si and diamond by 26%, with every clear sign right. Most of those levels' shifts are largely the band's own. No other host was checked, and so no oxide or nitride."], "members": [{"member": "B on a site of C", "HSE06": 2.5, "DD-r²SCAN": 2.9, "r²SCAN": 2.9}, {"member": "N on a site of C", "HSE06": -1.8, "DD-r²SCAN": -1.4, "r²SCAN": -1.4}], "agreement": {"margin": 0.7, "all methods": {"on_each_member's_sign": {"agree": 2, "disagree": 0}, "on_each_pair's_order": {"agree": 1, "disagree": 0}}, "DD-r²SCAN against HSE06": {"on_each_member's_sign": {"agree": 2, "disagree": 0}, "on_each_pair's_order": {"agree": 1, "disagree": 0}, "mean_difference": 0.4, "mean_absolute_difference_as_percent_of_the_mean_size": 18.6, "mean_absolute_difference_in_changes_between_members_as_percent_of_their_mean_size": 0.0}, "r²SCAN against HSE06": {"on_each_member's_sign": {"agree": 2, "disagree": 0}, "on_each_pair's_order": {"agree": 1, "disagree": 0}, "mean_difference": 0.4, "mean_absolute_difference_as_percent_of_the_mean_size": 18.6, "mean_absolute_difference_in_changes_between_members_as_percent_of_their_mean_size": 0.0}}}]}